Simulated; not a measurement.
{"property": "ideal tensile strength", "host": "ZnGa2O4", "host_structure": "spinel", "load": "tension along [1 0 0]", "series": ["Ideal strengths of spinel ZnGa2O4", "The ideal strength of spinel crystals in tension along [1 0 0]"], "definition": "The crystal is stretched along [1 0 0], which is z, with its atoms and the other five stresses relaxed. The x axis is along [0 1 0]. The ideal strength is the first peak of the true stress against the engineering strain, along a path that keeps the cell's periodicity and the symmetry that the load leaves. It is an upper bound for a crystal with no defects, and real ones usually fail far below it.", "method": "r²SCAN, PBEsol and RPBE each relaxed the crystal and followed its own path, in VASP 6.6.1 (a patched build), in a cell of 14 atoms with 128 k-points and Gaussian smearing of 0.07 eV. All values are from plane waves to 600 eV and the PAW datasets Zn_GW, Ga_h and O_GW_new. Stresses were corrected for the basis's Pulay stress. An optimiser of ours relaxed whatever the load's symmetry leaves free, until what was left should change the stress by about 1% or 0.02 GPa, though a point, even the peak, can be some 6% high where the crystal is about to give way. The highest point was then nudged, within that symmetry, and relaxed again more tightly. A fall of under 2% or 0.03 GPa isn't counted as a peak. The peak is the highest calculated point, so its strain can be off by half a step, and its stress can be about 2% low. HSE06 is a single point at r²SCAN's peak, on 27 k-points. Its stress is the slope of its energy along that path, with r²SCAN's change to the finer mesh added, so it only estimates its own peak. The runs had no spin. r²SCAN's path was tested near its highest stress, and further back if it was unstable there. The test took the phonons by finite displacements (Phonopy), at the 2 wavevectors of a supercell of 28 atoms with 32 k-points, and long waves in every direction from the elastic constants under that stress. It misses instabilities at other wavevectors, and any that has healed by that strain. Wavevectors are in the conventional cell's reciprocal vectors. A long wave's stiffness isn't given where a phonon at Γ is imaginary. Gaps are those on the k-mesh. There is no spin–orbit coupling, zero-point motion or temperature.", "known_errors": "On the cases calculated so far, the main method missed its check against published measurements, most of them taken from abstracts or at second hand: the limit in tension should be at least the strength of the best whiskers, nanowires and sheets, and was 2.4 times that at the median of 31 axes. But it was over 10% below in 5, mostly fcc metals along [1 1 0], whose measurements are themselves doubtful. Over all, the order was right in 84% of the pairs whose measurements differ by over 30%. In a sample of cases, a finer k-mesh with less smearing moved most peaks by under 1%, but several metals' by up to 7%. Where a curve pauses, the mesh can also decide whether that pause counts as the first peak, and so change the value severalfold. Single points in a second code, our DFT code, on the same structures gave most peak stresses within 2%, and all over 1 GPa within 6%. Where PBEsol's peak was estimated in the same way as HSE06's, as a test, it missed that functional's own by 1% at the median, but by over 10% in a few cases.", "peak_stress_GPa": {"r2SCAN": 21.6, "PBEsol": 20.8, "RPBE": 14.6, "HSE06": 20.5}, "agreement": "The methods span 7 GPa, or 36% of their mean size.", "strain_at_the_peak_percent": {"r2SCAN": 22.5, "PBEsol": 22.5, "RPBE": 20.0}, "how_the_path_ends": {"r2SCAN, PBEsol and RPBE": "The stress passes through a smooth peak."}, "earlier_instability": "In r²SCAN the path becomes unstable at about 14.3% strain and 18.8 GPa, which is 87% of its highest stress, by a soft phonon at Γ. Beyond that the crystal would leave this path. It may fail there, or turn into a less symmetric form that carries more, which wasn't followed.", "peak_stress_over_modulus_under_this_load_r2SCAN": 0.144, "unstrained_crystal": {"space_group": "Fd-3m (227)", "conventional_cell_to_which_the_indices_refer": {"r2SCAN": {"a_ang": 8.342}, "PBEsol": {"a_ang": 8.348}, "RPBE": {"a_ang": 8.535}}, "modulus_under_this_load_from_the_elastic_constants_r2SCAN_GPa": 150, "the_same_from_a_parabola_through_the_path's_first_three_points_r2SCAN_GPa": 154, "structure_r2SCAN": {"cell_ang": [[4.171, 4.171, 0.0], [0.0, 4.171, 4.171], [4.171, 0.0, 4.171]], "atoms_ang": ["Zn 0.000 0.000 0.000", "Zn 2.086 2.086 2.086", "Ga 5.214 5.214 5.214", "Ga 3.128 5.214 3.128", "Ga 5.214 3.128 3.128", "Ga 3.128 3.128 5.214", "O 3.225 3.225 3.225", "O 5.118 3.225 5.118", "O 3.225 5.118 5.118", "O 5.118 5.118 3.225", "O 5.310 7.203 5.310", "O 7.203 7.203 7.203", "O 7.203 5.310 5.310", "O 5.310 5.310 7.203"]}}, "path_r2SCAN": {"columns": ["strain_percent", "stress_GPa", "energy_meV_per_atom", "volume_change_percent", "strain_along_x_percent", "strain_along_y_percent", "the_Ga–O_bond_that_stretches_most_ang", "gap_eV"], "rows": ["0.0 | -0.04 | 0.0 | 0.0 | 0.0 | 0.0 | 1.994 | 3.18", "1.0 | 1.5 | 0.4 | 0.3 | -0.4 | -0.4 | 2.005 | 3.14", "2.5 | 3.79 | 3.0 | 0.7 | -0.9 | -0.9 | 2.022 | 3.1", "5.0 | 7.61 | 12.0 | 1.4 | -1.7 | -1.7 | 2.054 | 3.02", "7.5 | 11.3 | 26.7 | 2.2 | -2.5 | -2.5 | 2.092 | 2.92", "10.0 | 14.5 | 46.4 | 3.1 | -3.2 | -3.2 | 2.134 | 2.81", "12.5 | 17.3 | 70.5 | 4.2 | -3.7 | -3.7 | 2.181 | 2.7", "15.0 | 19.3 | 97.7 | 5.4 | -4.2 | -4.2 | 2.234 | 2.59", "17.5 | 20.7 | 127.4 | 6.8 | -4.6 | -4.6 | 2.292 | 2.48", "20.0 | 21.5 | 158.3 | 8.3 | -5.0 | -5.0 | 2.355 | 2.37", "22.5 | 21.6 | 189.6 | 10.0 | -5.2 | -5.2 | 2.424 | 2.26", "25.0 | 21.2 | 220.9 | 11.8 | -5.4 | -5.4 | 2.496 | 2.16", "27.5 | 20.4 | 250.8 | 13.7 | -5.6 | -5.6 | 2.573 | 2.06"]}, "tests_of_stability_r2SCAN": {"columns": ["strain_percent", "lowest_phonon", "stiffness_of_the_softest_long_wave_GPa"], "rows": ["12.5 | 1.87 THz at Γ | 35.2", "15.0 | 1.19i THz at q = (1, 0, 0) | –", "17.5 | 2.81i THz at q = (1, 0, 0) | –", "20.0 | 3.51i THz at q = (1, 0, 0) | –"]}, "path_PBEsol_strain_percent_and_stress_GPa": "0.0 -0.02; 1.0 1.44; 2.5 3.63; 5.0 7.26; 7.5 10.7; 10.0 13.8; 12.5 16.4; 15.0 18.5; 17.5 19.9; 20.0 20.6; 22.5 20.8; 25.0 20.5; 27.5 19.7", "path_RPBE_strain_percent_and_stress_GPa": "0.0 0.02; 1.0 1.26; 2.5 3.09; 5.0 6.0; 7.5 8.64; 10.0 10.8; 12.5 12.6; 15.0 13.7; 17.5 14.4; 20.0 14.6; 22.5 14.5; 25.0 13.9", "at_the_highest_stress_r2SCAN": {"space_group": "I4_1/amd (141)", "stresses_xx_yy_zz_yz_xz_xy_GPa_tension_positive": [0.02, 0.02, 21.6, 0.0, 0.0, 0.0], "bonds_in_the_cell_with_their_lengths_unstrained_and_here_ang": ["8 Ga–O: 1.99 to 2.42", "8 Zn–O: 1.97 to 2.04", "16 Ga–O: 1.99 to 1.92"], "structure": {"cell_ang": [[3.953, 3.953, 0.0], [0.0, 3.953, 5.11], [3.953, 0.0, 5.11]], "atoms_ang": ["Zn 0.000 0.000 0.000", "Zn 1.976 1.976 2.555", "Ga 4.941 4.941 6.387", "Ga 2.965 4.941 3.832", "Ga 4.941 2.965 3.832", "Ga 2.965 2.965 6.387", "O 3.023 3.023 3.965", "O 4.883 3.023 6.254", "O 3.023 4.883 6.254", "O 4.883 4.883 3.965", "O 5.000 6.859 6.519", "O 6.859 6.859 8.809", "O 6.859 5.000 6.519", "O 5.000 5.000 8.809"]}}, "gaps_there_on_HSE06's_mesh_eV": {"HSE06": 3.35, "r2SCAN": 2.28}, "run_times": ["r²SCAN relaxation of the crystal, in VASP (14 atoms): 299 s on 32 vCPUs (AMD EPYC).", "r²SCAN relaxations along the path, in VASP, 2 runs (14 atoms): 389 to 1,277 s each on 32 vCPUs (AMD EPYC).", "HSE06 single point at the peak, in VASP (14 atoms): 844 s on 32 vCPUs (Intel Xeon).", "r²SCAN single point at the peak, in VASP (14 atoms): 54 s on 32 vCPUs (AMD EPYC).", "r²SCAN phonons and stiffness of the unstrained crystal, in VASP (14 atoms): 2,085 s on 32 vCPUs (AMD EPYC).", "r²SCAN phonons and stiffness of the strained crystal, in VASP, 4 runs (28 atoms): 2,899 to 3,702 s each on 32 vCPUs (AMD EPYC, Intel Xeon).", "PBEsol relaxation of the crystal, in VASP (14 atoms): 38 s on 32 vCPUs (AMD EPYC).", "PBEsol relaxations along the path, in VASP (14 atoms): 650 s on 32 vCPUs (AMD EPYC).", "RPBE relaxation of the crystal, in VASP (14 atoms): 52 s on 32 vCPUs (AMD EPYC).", "RPBE relaxations along the path, in VASP (14 atoms): 668 s on 32 vCPUs (Intel Xeon)."]}